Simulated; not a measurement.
{"series": "Reactions with Al(C2H5)3 in the gas: exchange of ligands, by its Al–C2H5, at a precursor's I", "what_changes": "the precursor, which may be a fragment of one or the product of its earlier exchanges, and may never have been made", "about": "These values are gathered from the members' own records, and the series may have further members that aren't given here. A pair of members is compared in the methods that have both. The methods disagree on it if two put it in opposite orders, each by more than any stated margin, and it's otherwise too close to tell if one is within that margin. Signs are counted likewise. A percentage is null where the mean size is within the margin. Agreement between methods doesn't show that they're right.", "quantities": [{"quantity": "the reaction's enthalpy at 298 K, in kJ/mol", "methods_and_checks": ["Single points in def2-TZVPD in PySCF, on ωB97X-D3(BJ) structures (or in a few cases ωB97X-V's) that the learned potential OrbMol-v2 proposed, with harmonic thermal terms. Each is one reaction of free molecules in the gas, which was listed by rule, and the pair may react faster in another way. Against measurements on small molecules, ωB97M-V missed three of our five marks. Its reaction enthalpies are off by 7 kJ/mol on average (8%) in 27 cases with no transition metal, which passed, and by 20 (24%) in 14 with one, which missed. Its 16 rates of abstraction are off threefold on average, which passed. Its 12 other rates are off twentyfold, and their changes between like cases by 106%, which missed. The worst are its only two of transition metals: Ti(NMe2)4 with NH3 is ten million times too slow, for no known reason, and Fe(CO)4 with H2, which changes spin, 20,000 times too fast. Its 20 activation energies are off by 7 kJ/mol (42%), which missed. In that order CCSD(T), which lacks that Ti case, is off by 6%, 16%, elevenfold, eightfold and 21%. Four more cases have no calculated rate. Nearly all the rates are of silanes and germanes, and none is of Mo, W, Ru, Rh or Ir, nor of an exchange between centres, a silylation, an addition to an oxo or a transfer of O."], "members": [{"member": "CuI + Al(C2H5)3 → Cu(C2H5) + Al(C2H5)2I", "note": "Its own record has doubts.", "ωB97M-V": 25.5, "PW6B95-D3(BJ)": 17.7, "PBE0-D3(BJ)": 16.8, "r²SCAN-D4": 0.7}, {"member": "HfI4 + Al(C2H5)3 → Hf(C2H5)I3 + Al(C2H5)2I", "ωB97M-V": 1.4, "PW6B95-D3(BJ)": 6.5, "PBE0-D3(BJ)": 4.9, "r²SCAN-D4": 6.1}, {"member": "MoI4 + Al(C2H5)3 → Mo(C2H5)I3 + Al(C2H5)2I (MoI4 as a triplet) (Mo(C2H5)I3 as a triplet)", "ωB97M-V": -57.8, "PW6B95-D3(BJ)": -45.2, "PBE0-D3(BJ)": -49.8, "r²SCAN-D4": -43.6}, {"member": "MoO2I2 + Al(C2H5)3 → MoO2(C2H5)I + Al(C2H5)2I", "note": "Its own record has doubts.", "ωB97M-V": -56.0, "PW6B95-D3(BJ)": -48.9, "PBE0-D3(BJ)": -52.0, "r²SCAN-D4": -47.4}, {"member": "NbI5 + Al(C2H5)3 → Nb(C2H5)I4 + Al(C2H5)2I", "note": "Its own record has doubts.", "ωB97M-V": -65.3, "PW6B95-D3(BJ)": -49.4, "PBE0-D3(BJ)": -53.4, "r²SCAN-D4": -51.5}, {"member": "SiH2I2 + Al(C2H5)3 → SiH2ICH2CH3 + Al(C2H5)2I", "ωB97M-V": -103.8, "PW6B95-D3(BJ)": -102.5, "PBE0-D3(BJ)": -103.0, "r²SCAN-D4": -102.2}, {"member": "TaI5 + Al(C2H5)3 → Ta(C2H5)I4 + Al(C2H5)2I", "note": "Its own record has doubts.", "ωB97M-V": -58.1, "PW6B95-D3(BJ)": -45.1, "PBE0-D3(BJ)": -49.1, "r²SCAN-D4": -48.9}, {"member": "TiI4 + Al(C2H5)3 → Ti(C2H5)I3 + Al(C2H5)2I", "note": "Its own record has doubts.", "ωB97M-V": -34.4, "PBE0-D3(BJ)": -22.5, "r²SCAN-D4": -15.6}], "agreement": {"margin": 4.0, "all methods": {"on_each_member's_sign": {"agree": 6, "disagree": 0, "too_close_to_tell": 2}, "on_each_pair's_order": {"agree": 21, "disagree": 1, "too_close_to_tell": 6}}, "PBE0-D3(BJ) against ωB97M-V": {"on_each_member's_sign": {"agree": 7, "disagree": 0, "too_close_to_tell": 1}, "on_each_pair's_order": {"agree": 23, "disagree": 0, "too_close_to_tell": 5}, "mean_difference": 5.05, "mean_absolute_difference_as_percent_of_the_mean_size": 14.4, "mean_absolute_difference_in_changes_between_members_as_percent_of_their_mean_size": 16.8}, "r²SCAN-D4 against ωB97M-V": {"on_each_member's_sign": {"agree": 6, "disagree": 0, "too_close_to_tell": 2}, "on_each_pair's_order": {"agree": 23, "disagree": 1, "too_close_to_tell": 4}, "mean_difference": 5.76, "mean_absolute_difference_as_percent_of_the_mean_size": 23.8, "mean_absolute_difference_in_changes_between_members_as_percent_of_their_mean_size": 30.2}, "PW6B95-D3(BJ) against ωB97M-V": {"on_each_member's_sign": {"agree": 6, "disagree": 0, "too_close_to_tell": 1}, "on_each_pair's_order": {"agree": 17, "disagree": 0, "too_close_to_tell": 4}, "mean_difference": 6.74, "mean_absolute_difference_as_percent_of_the_mean_size": 17.1, "mean_absolute_difference_in_changes_between_members_as_percent_of_their_mean_size": 19.5}}}, {"quantity": "the enthalpy of the fastest path's highest saddle over the free reactants at 298 K, in kJ/mol", "methods_and_checks": ["Single points in def2-TZVPD in PySCF, on ωB97X-D3(BJ) structures (or in a few cases ωB97X-V's) that the learned potential OrbMol-v2 proposed, with harmonic thermal terms. Each is one reaction of free molecules in the gas, which was listed by rule, and the pair may react faster in another way. Against measurements on small molecules, ωB97M-V missed three of our five marks. Its reaction enthalpies are off by 7 kJ/mol on average (8%) in 27 cases with no transition metal, which passed, and by 20 (24%) in 14 with one, which missed. Its 16 rates of abstraction are off threefold on average, which passed. Its 12 other rates are off twentyfold, and their changes between like cases by 106%, which missed. The worst are its only two of transition metals: Ti(NMe2)4 with NH3 is ten million times too slow, for no known reason, and Fe(CO)4 with H2, which changes spin, 20,000 times too fast. Its 20 activation energies are off by 7 kJ/mol (42%), which missed. In that order CCSD(T), which lacks that Ti case, is off by 6%, 16%, elevenfold, eightfold and 21%. Four more cases have no calculated rate. Nearly all the rates are of silanes and germanes, and none is of Mo, W, Ru, Rh or Ir, nor of an exchange between centres, a silylation, an addition to an oxo or a transfer of O."], "members": [{"member": "MoO2I2 + Al(C2H5)3 → MoO2(C2H5)I + Al(C2H5)2I", "note": "Its own record has doubts.", "ωB97M-V": -36.0, "PW6B95-D3(BJ)": -53.6, "PBE0-D3(BJ)": -47.0, "r²SCAN-D4": -50.4}, {"member": "NbI5 + Al(C2H5)3 → Nb(C2H5)I4 + Al(C2H5)2I", "note": "Its own record has doubts.", "ωB97M-V": -29.7, "PW6B95-D3(BJ)": -40.8, "PBE0-D3(BJ)": -30.1, "r²SCAN-D4": -16.7}, {"member": "SiH2I2 + Al(C2H5)3 → SiH2ICH2CH3 + Al(C2H5)2I", "ωB97M-V": 49.6, "PW6B95-D3(BJ)": 32.4, "PBE0-D3(BJ)": 35.2, "r²SCAN-D4": 44.5}, {"member": "TaI5 + Al(C2H5)3 → Ta(C2H5)I4 + Al(C2H5)2I", "note": "Its own record has doubts.", "ωB97M-V": -36.5, "PW6B95-D3(BJ)": -51.1, "PBE0-D3(BJ)": -43.9, "r²SCAN-D4": -22.6}, {"member": "TiI4 + Al(C2H5)3 → Ti(C2H5)I3 + Al(C2H5)2I", "note": "Its own record has doubts.", "ωB97M-V": -13.1, "PBE0-D3(BJ)": -13.0, "r²SCAN-D4": 13.3}], "agreement": {"margin": 4.0, "all methods": {"on_each_member's_sign": {"agree": 4, "disagree": 1}, "on_each_pair's_order": {"agree": 9, "disagree": 0, "too_close_to_tell": 1}}, "PBE0-D3(BJ) against ωB97M-V": {"on_each_member's_sign": {"agree": 5, "disagree": 0}, "on_each_pair's_order": {"agree": 9, "disagree": 0, "too_close_to_tell": 1}, "mean_difference": -6.62, "mean_absolute_difference_as_percent_of_the_mean_size": 20.2, "mean_absolute_difference_in_changes_between_members_as_percent_of_their_mean_size": 20.3}, "r²SCAN-D4 against ωB97M-V": {"on_each_member's_sign": {"agree": 4, "disagree": 1}, "on_each_pair's_order": {"agree": 9, "disagree": 0, "too_close_to_tell": 1}, "mean_difference": 6.76, "mean_absolute_difference_as_percent_of_the_mean_size": 44.1, "mean_absolute_difference_in_changes_between_members_as_percent_of_their_mean_size": 51.6}, "PW6B95-D3(BJ) against ωB97M-V": {"on_each_member's_sign": {"agree": 4, "disagree": 0}, "on_each_pair's_order": {"agree": 5, "disagree": 0, "too_close_to_tell": 1}, "mean_difference": -15.1, "mean_absolute_difference_as_percent_of_the_mean_size": 39.9, "mean_absolute_difference_in_changes_between_members_as_percent_of_their_mean_size": 8.4}}}]}